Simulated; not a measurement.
{"reaction": "Ru(tmm)(CO)2 + SiH2Cl2 → Ru(SiH2Cl)(tmm)Cl(CO)2", "what": "Oxidative addition in the gas: the metal inserts into the Si–Cl bond of SiH2Cl2.", "abbreviations": {"tmm": "trimethylenemethane, C4H6"}, "about": "One reaction of two uncharged molecules in the gas. The first is a precursor for atomic layer or chemical vapour deposition, a fragment of one or the product of its earlier exchanges, and the other a co-reactant, etchant, by-product or radical that it may meet. Such reactions run where doses overlap, and are only analogues of those on a surface. The reaction was listed by rule, so the same pair may react faster in another way, and its molecules may never have been made. Each is taken as a monomer, though some, such as BH3 and many of Al's, dimerise. Formulas show which atoms are joined, and no multiple bonds.", "method": {"program": "PySCF 2.15.1, in Gaussian basis sets with density fitting. Elements beyond Kr have scalar-relativistic core potentials, and lighter ones no relativity.", "search": "The learned potential OrbMol-v2 searched each molecule's shapes, conformers and spins. It sought the path from random guesses with the bonds half made, and by drawing the free molecules together, and followed each saddle down on both sides. Isomers of one complex are taken to interconvert freely.", "structures": "The lowest few forms of each molecule and the lowest path's saddles were relaxed in ωB97X-D3(BJ), in def2-TZVP with def2-SVP on C and H. So were that path's intermediates, and the reactants' complex and the deepest one where the potential binds them by over 34 kJ/mol, in one whole spin. That functional also gave the harmonic vibrations (by finite differences), the dipoles, the Mayer bond orders and the Hirshfeld charges, whose free atoms are spherical, spin-restricted Hartree–Fock ones.", "energies": "Single points on those structures in def2-TZVPD, with no counterpoise correction. ωB97M-V is the main method, and each molecule has the spin that is lowest in it. Open shells are unrestricted, and so is a singlet saddle, pair's complex or molecule with a partly filled d shell, where ωB97X-D3(BJ) finds that lower. Those states were tested for stability only in that functional, from which the others start. The d⁰ molecules of Cr, Ru and Os were tested too, unless a doubt says otherwise, but are taken as open shells only where all four functionals prefer that by 8 kJ/mol or more, since exact exchange favours it. Other singlet molecules are restricted and untested. r²SCAN has no exact exchange, and usually puts barriers too low. Spin–orbit coupling is left out, but for the levels of free O, OH and halogen atoms, which are from separate first-order PBE0 runs in our DFT code.", "thermal_terms": "Ideal gases at 1 bar, of rigid rotors with unscaled harmonic vibrations, each in one conformer. The entropy of modes under about 100 cm⁻¹ is damped by Grimme's formula. All the methods share these terms.", "rates": "Transition-state theory from the free reactants over each saddle, with Eckart's tunnelling. That is in series with their meeting, as hard spheres 5 Å across, and with the products' parting, by detailed balance with such a meeting (or for a single product, with its falling apart at kT/h). They're forward rates, in the limit of high pressure, with any complex in a steady state. An error of 10 kJ/mol changes one eightfold at 300 °C. The shared entropies' error can be tenfold too, and isn't in the spread."}, "known_errors": ["Against measurements on small molecules, ωB97M-V missed three of our five marks. Its reaction enthalpies are off by 7 kJ/mol on average (8%) in 27 cases with no transition metal, which passed, and by 20 (24%) in 14 with one, which missed. Its 16 rates of abstraction are off threefold on average, which passed. Its 12 other rates are off twentyfold, and their changes between like cases by 106%, which missed. The worst are its only two of transition metals: Ti(NMe2)4 with NH3 is ten million times too slow, for no known reason, and Fe(CO)4 with H2, which changes spin, 20,000 times too fast. Its 20 activation energies are off by 7 kJ/mol (42%), which missed. In that order CCSD(T), which lacks that Ti case, is off by 6%, 16%, elevenfold, eightfold and 21%. Four more cases have no calculated rate. Nearly all the rates are of silanes and germanes, and none is of Mo, W, Ru, Rh or Ir, nor of an exchange between centres, a silylation, an addition to an oxo or a transfer of O.", "In 47 random cases with a rate, most of them small, a separate search from other random starts gave one over ten times higher in 1 (2%), by 300,000 times, and over ten times lower in 2.", "DFT refines only the potential's lowest saddle for a stage, unless that fails. "], "molecules": {"Ru(tmm)(CO)2": {"spin": "singlet", "charges_e": ["Ru +0.34"], "dipole_D": 1.52, "symmetry_number": 1}, "SiH2Cl2": {"spin": "singlet", "reacting_bonds": ["Si–Cl 2.04 Å, order 1.18"], "charges_e": ["Si +0.35"], "dipole_D": 1.23, "symmetry_number": 2}, "Ru(SiH2Cl)(tmm)Cl(CO)2": {"spin": "singlet", "reacting_bonds": ["Ru–Si 2.39 Å, order 0.82", "Ru–Cl 2.40 Å, order 0.92"], "charges_e": ["Ru +0.32"], "dipole_D": 5.44, "symmetry_number": 1}}, "the_parted_bond_in_the_product": "Si–Cl 4.58 Å, order 0.00", "reaction_enthalpy_at_298_K_kJ_mol": {"ωB97M-V": -34.0, "PW6B95-D3(BJ)": -25.1, "PBE0-D3(BJ)": -32.7, "r²SCAN-D4": -27.7, "range": "8.9 kJ/mol, 30% of their mean size", "signs": "agree"}, "of_which_zero_point_kJ_mol": 7.0, "reaction_entropy_at_298_K_J_mol_K": -184.2, "ωB97M-V_reaction_free_energy_at_1_bar_kJ_mol": {"100 °C": 35.3, "200 °C": 54.4, "300 °C": 73.3, "400 °C": 92.2}, "paths": [{"whole_spin": "singlet", "tries": 336, "path": "The lowest found. A lower one may exist.", "stages": [{"saddle_between": "the reactants' complex and the product, by descents on the potential, whose saddle is like this one", "imaginary_mode_cm-1": "98i", "enthalpy_over_the_free_reactants_at_298_K_kJ_mol": {"ωB97M-V": -19.1, "PW6B95-D3(BJ)": -17.2, "PBE0-D3(BJ)": -21.2, "r²SCAN-D4": -15.2, "range": "6.0 kJ/mol, 33% of their mean size", "signs": "agree"}, "of_which_zero_point_kJ_mol": 5.8, "entropy_at_298_K_J_mol_K": -190.3, "parting": ["Si–Cl 2.18 Å, order 0.84"], "forming": ["Ru–Si 2.77 Å, order 0.28", "Ru–Cl 2.45 Å, order 0.47"], "other_bonds_between_the_two": ["C–Si 2.78 Å, order 0.18"], "charge_on_the_first_reactants_atoms_e": 0.11, "structure_Å": "Ru 0.00 0.00 0.00; C -0.18 -0.71 -2.02; H -1.17 -1.09 -2.29; H 0.66 -1.31 -2.37; C 0.00 0.72 -1.92; C -1.12 1.40 -1.30; H -1.01 2.47 -1.13; H -2.13 1.07 -1.58; C 1.28 1.12 -1.43; H 1.44 2.16 -1.14; H 2.17 0.57 -1.77; C 1.43 -1.17 0.55; O 2.29 -1.85 0.84; C -1.33 -1.20 0.66; O -2.11 -1.99 0.92; Cl 0.36 1.59 1.82; Si -1.77 1.61 1.39; H -2.89 0.86 0.78; H -1.87 3.02 0.99; Cl -2.35 1.39 3.37"}], "lowest_complexes_found": [{"what": "the reactants' complex", "enthalpy_over_the_free_reactants_at_298_K_kJ_mol": {"ωB97M-V": -132.0, "PW6B95-D3(BJ)": -120.6, "PBE0-D3(BJ)": -134.8, "r²SCAN-D4": -127.0, "range": "14.2 kJ/mol, 11% of their mean size", "signs": "agree"}, "entropy_at_298_K_J_mol_K": -179.3, "parting": ["Si–Cl 2.07 Å, order 1.14"], "forming": ["Ru–Si 2.38 Å, order 0.69", "Ru–Cl 3.77 Å, order 0.03"], "other_bonds_between_the_two": ["Ru–H 1.65 Å, order 0.50", "C–Si 2.85 Å, order 0.15"], "charge_on_the_first_reactants_atoms_e": 0.19}]}], "rates": {"°C": [100, 200, 300, 400], "log10_rate_constant_cm3_per_molecule_and_s": {"ωB97M-V": [-13.7, -14.2, -14.4, -14.6], "PW6B95-D3(BJ)": [-14.0, -14.4, -14.6, -14.8], "PBE0-D3(BJ)": [-13.5, -14.0, -14.3, -14.5], "r²SCAN-D4": [-14.3, -14.6, -14.8, -14.9], "range": [0.8, 0.6, 0.5, 0.4]}, "ωB97M-V_log10_chance_per_collision": [-4.2, -4.7, -5.0, -5.2], "ωB97M-V_limited_at_300_°C_by": "a saddle", "ωB97M-V_tunnelling_factor_at_the_highest_saddle": [1.0, 1.0, 1.0, 1.0]}, "doubts": ["A single product has to lose its energy in collisions, so at a reactor's low pressure the rate can be far lower, or the product may fall apart in another way.", "Some of these results are doubtful; see the notes after them."], "notes_on_the_results": {"doubts": ["Its highest saddle lies below the free reactants in electronic energy, where transition-state theory overstates the rate. No barrier was sought on the way into the complex before it.", "At 100 °C and 1 bar a complex's free energy in ωB97M-V is 64 kJ/mol under both the free reactants' and the products'. So once collisions have cooled it the pair can be held there, and the products may come far more slowly than this rate, which counts only free reactants.", "The product's values are for its lowest isomer, whose new ligands are 146° apart. The path may end in a higher isomer that has them side by side, and no way between the two was sought."]}, "run_times": ["search over shapes, conformers and spins, with the learned potential OrbMol-v2, 3 runs (5 to 20 atoms): 13 to 132 s each on 4 vCPUs (AMD EPYC, Intel Xeon).", "ωB97X-D3(BJ) relaxations and vibrations, and single points in four functionals, in PySCF (15 atoms): 1,134 s on 8 vCPUs (AMD EPYC).", "ωB97X-D3(BJ) relaxations and vibrations, and single points in four functionals, in PySCF (5 atoms): 66 s on 4 vCPUs (AMD EPYC).", "ωB97X-D3(BJ) relaxations and vibrations, and single points in four functionals, in PySCF (20 atoms): 4,681 s on 16 vCPUs (AMD EPYC).", "search for a reaction's path, with the learned potential OrbMol-v2, 2 runs (20 atoms): 840 to 1,957 s each on 16 vCPUs (AMD EPYC).", "ωB97X-D3(BJ) saddle search and vibrations, and single points in four functionals, in PySCF (20 atoms): 1,752 s on 16 vCPUs (AMD EPYC).", "ωB97X-D3(BJ) relaxation of a complex, its vibrations, and single points in four functionals, in PySCF (20 atoms): 2,555 s on 16 vCPUs (AMD EPYC)."]}